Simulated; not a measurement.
{"series": "Adsorption of compounds of Al on a free sheet of graphene, beyond DFT", "what_changes": "the ligands", "about": "These values are gathered from the members' own records, and the series may have further members that aren't given here. A pair of members is compared in the methods that have both. The methods disagree on it if two put it in opposite orders, each by more than any stated margin, and it's otherwise too close to tell if one is within that margin. Signs are counted likewise. A percentage is null where the mean size is within the margin. Agreement between methods doesn't show that they're right.", "quantities": [{"quantity": "adsorption energy, in eV", "methods_and_checks": ["Plane-wave PAW DFT, with one adsorbate in a periodic slab's cell. A learned potential proposed the poses, r²SCAN+rVV10 relaxed the best, and the other functionals took its lowest structure, which they relaxed again on metals and left as it was elsewhere, so another form may be lower in them. Each value is for the lowest structure found in which the adsorbate stays whole, counted from the clean slab and the free adsorbate, and is negative for binding. A member that reacted in every start, or in effect in its lowest structure, is missing. Reactions weren't searched for and no barrier was calculated, so a member with no remark on a lower product may be only metastable too. Members can also differ in their cell, as each one's coverage shows, and unlike surfaces in their slab's thickness and in how fully they're ended. The methods beyond DFT are single points on r²SCAN+rVV10's structures. The RPA takes the whole slab and PBEsol's orbitals, and rSE adds renormalised single excitations. A CCSD(T)-corrected value is RPA+rSE's on the slab, or failing that r²SCAN+rVV10's, plus CCSD(T)'s difference from it on a capped cluster."], "members": [{"member": "AlCl3", "note": "0.8 per nm²; no bond to the surface; counted from the monomer, though its vapour can be largely dimers; in r²SCAN+rVV10 its class is unchecked against measurements; in RPA its class is unchecked against measurements", "RPA": -0.44, "r²SCAN+rVV10": -0.52, "rev-vdW-DF2": -0.49, "RPBE-D3": -0.48}, {"member": "AlMe2Cl", "note": "0.8 per nm²; no bond to the surface; counted from the monomer, though its vapour can be largely dimers; in r²SCAN+rVV10 its class is unchecked against measurements; in RPA its class is unchecked against measurements", "RPA": -0.43, "r²SCAN+rVV10": -0.5, "rev-vdW-DF2": -0.48, "RPBE-D3": -0.48}], "agreement": {"margin": 0.05, "all methods": {"on_each_member's_sign": {"agree": 2, "disagree": 0}, "on_each_pair's_order": {"agree": 0, "disagree": 0, "too_close_to_tell": 1}}, "r²SCAN+rVV10 against RPA": {"on_each_member's_sign": {"agree": 2, "disagree": 0}, "on_each_pair's_order": {"agree": 0, "disagree": 0, "too_close_to_tell": 1}, "mean_difference": -0.075, "mean_absolute_difference_as_percent_of_the_mean_size": 17.2, "mean_absolute_difference_in_changes_between_members_as_percent_of_their_mean_size": null}, "rev-vdW-DF2 against RPA": {"on_each_member's_sign": {"agree": 2, "disagree": 0}, "on_each_pair's_order": {"agree": 0, "disagree": 0, "too_close_to_tell": 1}, "mean_difference": -0.05, "mean_absolute_difference_as_percent_of_the_mean_size": 11.5, "mean_absolute_difference_in_changes_between_members_as_percent_of_their_mean_size": null}, "RPBE-D3 against RPA": {"on_each_member's_sign": {"agree": 2, "disagree": 0}, "on_each_pair's_order": {"agree": 0, "disagree": 0, "too_close_to_tell": 1}, "mean_difference": -0.045, "mean_absolute_difference_as_percent_of_the_mean_size": 10.3, "mean_absolute_difference_in_changes_between_members_as_percent_of_their_mean_size": null}}}]}